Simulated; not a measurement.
{"property": "binding of a point defect to a dislocation", "host": "Cu", "host_structure": "fcc", "dislocation": "1/2⟨110⟩ edge dislocation", "burgers_vector": "1/2⟨110⟩, 2.52 Å long", "line": "⟨112⟩", "glide_plane": "{111}", "defect": "Cu vacancy", "series": ["Substitutes for Cu, and its vacancy, at the 1/2⟨110⟩ edge dislocation in Cu, by defect", "Cu vacancy at the dislocations of Cu, by dislocation", "A vacancy at the 1/2⟨110⟩ edge dislocation in fcc elements, by host"], "definition": "The defect's energy in the perfect crystal less that at its best place found at the core, each over the same cell without it, so that a positive value means attraction. The defect is defined by the atoms added and removed, and may take any shape.", "cell": "A periodic cell of 744 atoms, 8.7 Å long along the line, has two straight dislocations of opposite sign. Each lies 22 Å from the nearest other, and the cell was strained to cancel its mean normal stresses across the line, which leaves shear stresses of up to 0.7 GPa. Like dislocations repeat every 39 Å on a glide plane, which makes a split or spread core narrower than a lone one. One dislocation takes the defect.", "method": "Plane-wave PAW DFT in our DFT code, at 0 K, with no vibrations or spin–orbit coupling. Every run has a cutoff of 330 eV (the middle of its fade, and below the program's default for many elements), with our DFT code's larger frozen core for Cu, and Gaussian smearing of 0.25 eV. PBEsol relaxed the structures, at its own lattice. The values in r²SCAN and RPBE are single points on those, scaled to each one's own volume. Each supercell's energy follows our DFT code's search for lower electronic states, magnetic ones included. The reference is a perfect supercell of 288 atoms with the same length along the line. Forces are under 0.02 eV/Å, with the atoms over 10 Å across the line from the defect held, on a 1×1×2 k-mesh that is shifted by a quarter step. Half-shifted meshes of 2×2×7 and 3×3×7 in the two cells, run from the same moments with no new search, change PBEsol's binding by -0.05 eV, which is added to each method's value. They also decide between places within 0.08 eV.", "search": "At the core the learned potential PET-MAD made 47 relaxations, from unlike sites and from random leaps. DFT relaxed 4 structures: the lowest of those and some sites picked for their strain or bonding. The perfect crystal was searched likewise, with 1 in DFT.", "known_errors": "This kind of calculation narrowly missed its check against measurements. r²SCAN gave 9 of 13 bindings within a factor of 1.5 (median error 18%), while H in Al, N in Fe, O in Ta and Ag in Al were 36 to 70% too weak. Differences between like cases had 13 of 16 signs right, but a median error of 53%, where 50% was allowed. That covers only the hosts Al, Fe, Ni, Cu, Ag, Ta and W. In a test with embedded-atom potentials, this cell bound a vacancy 16% more strongly in Al and 26% more strongly in Cu than a cell over twice as wide. In 5 DFT repeats, a line at least half as long again changed the binding by 0.015 eV (3%) on average. In 11 random cases, a search twice as wide and from another seed changed none by over 0.03 eV (3%). On nine bindings in Al, Cu, Mo and W, eight of them in smaller cells, r²SCAN in VASP differed by 0.012 eV (2%) on average, and by at most 0.035 eV (9%). On 27 in Al, Nb and Ta it differed by 0.029 eV (4%) on average, and most for Fe, whose moments differed too: by 0.12 eV (14%) in Ta, and by 0.23 eV in Nb, where our DFT code found no binding. In 58 tests of r²SCAN, PBEsol and RPBE on small cells, these settings gave forces within 0.5% of those at 600 eV with the default cores.", "binding_energy_eV": {"PBEsol": 0.34, "r²SCAN": 0.32, "RPBE": 0.27}, "agreement": "All find attraction. They span 0.07 eV, or 23% of their mean size.", "by_place": {"about": "PBEsol's binding at each unlike place that it relaxed, on the relaxations' mesh, plus the finer meshes' change of the best place's binding. So the other rows can be 0.1 eV off.", "columns": ["x from the core's middle (Å)", "y", "the clean site's volume (% over the crystal's)", "nearest atoms", "binding (eV)"], "rows": [[-4.8, -0.8, -2.5, "11 Cu at 2.26–2.60 Å from the defect's middle", 0.34], [4.8, -0.8, -2.5, "11 Cu at 2.27–2.61 Å from the defect's middle", 0.34], [3.6, -0.8, -2.4, "11 Cu at 2.22–2.61 Å from the defect's middle", 0.34], [15.9, -0.4, 0.0, "12 Cu at 2.47–2.50 Å from the defect's middle", 0.0, "between the dislocations"]]}, "structures_in_PBEsol": {"about": "Of the main states. Atoms are given in Å from the middle of the defect, with z along the line, and at the core y normal to {111}. The crystal's nearest neighbours are 2.52 Å apart.", "clean_core": {"atoms_unlike_the_crystal's_by_common_neighbour_analysis_in_4.36_ang_of_line": {"bcc": 2, "hcp": 10, "other": 8}}, "at_the_core": {"ang_from_the_core's_middle": 4.8, "side": "the extra half-plane's (compressed)", "clean_site's_Voronoi_volume_percent_over_the_crystal's": -2.5, "nearest_atoms": "11 Cu at 2.26–2.60 Å from the defect's middle", "ang_off_its_site": 0.0, "host_atoms_that_moved_over_0.3_bonds": 0, "moment_added_to_the_cell_muB": 0.0, "atoms": ["Cu -2.25 0.10 0.16", "Cu 2.28 0.03 -0.15", "Cu -1.11 0.04 -2.01", "Cu 1.13 0.02 2.01", "Cu -0.55 2.01 1.03", "Cu 0.76 2.02 -1.07", "Cu 1.11 -2.04 -0.75", "Cu -1.28 -2.03 -0.66", "Cu -0.09 -2.05 1.45", "Cu -1.20 0.01 2.30", "Cu 1.22 -0.02 -2.30", "Cu -1.94 2.17 -1.17", "Cu 2.15 2.10 1.14", "Cu 2.35 -2.07 1.38", "Cu -2.51 -1.98 1.55", "Cu -0.07 -2.07 -2.90"]}, "in_the_perfect_crystal": {"nearest_atoms": "12 Cu at 2.48–2.50 Å from the defect's middle", "ang_off_its_site": 0.0, "host_atoms_that_moved_over_0.3_bonds": 0, "moment_added_to_the_cell_muB": 0.0, "atoms": ["Cu 2.48 0.00 0.00", "Cu -2.48 0.00 0.00", "Cu 0.00 -2.03 1.43", "Cu 0.00 2.03 -1.43", "Cu 1.24 -2.03 -0.72", "Cu -1.24 -2.03 -0.72", "Cu -1.24 2.03 0.73", "Cu 1.24 2.03 0.73", "Cu 1.24 0.00 -2.16", "Cu -1.24 0.00 2.16", "Cu -1.24 0.00 -2.16", "Cu 1.24 0.00 2.16", "Cu 2.51 2.05 -1.45", "Cu -2.51 -2.05 1.45", "Cu -2.51 2.05 -1.45", "Cu 2.51 -2.05 1.45", "Cu 0.00 -2.05 -2.91", "Cu 0.00 2.05 2.91"]}}, "run_times": ["PBEsol relaxation of the host alone in the dipole's cell, with a search for lower electronic states, in our DFT code (744 atoms): 177 s on one H200.", "a search of a defect's sites and shapes, with the learned potential PET-MAD, 2 runs (288 to 744 atoms): 99 to 286 s each on 16 vCPUs (AMD EPYC).", "PBEsol relaxation of the defect in the dipole's cell, with a search for lower electronic states, in our DFT code (743 atoms): 154 s on one H200.", "PBEsol relaxation of the defect in the dipole's cell, with a search for lower electronic states, in our DFT code, 3 runs (743 atoms): 167 to 174 s each on one H100.", "PBEsol single point of the host alone in the dipole's cell, on a finer mesh, in our DFT code (744 atoms): 81 s on one H200.", "PBEsol single point of the defect in the dipole's cell, on a finer mesh, in our DFT code, 3 runs (743 atoms): 92 to 95 s each on one H200.", "r²SCAN single point of the defect in the dipole's cell, with a search for lower electronic states, in our DFT code (743 atoms): 248 s on one H200.", "r²SCAN single point of the host alone in the dipole's cell, with a search for lower electronic states, in our DFT code (744 atoms): 252 s on one H200.", "RPBE single point of the defect in the dipole's cell, with a search for lower electronic states, in our DFT code (743 atoms): 148 s on one H200.", "RPBE single point of the host alone in the dipole's cell, with a search for lower electronic states, in our DFT code (744 atoms): 149 s on one H200.", "PBEsol relaxation of the host alone in the perfect supercell, with a search for lower electronic states, in our DFT code (288 atoms): 675 s on 16 vCPUs (AMD EPYC).", "PBEsol relaxation of the defect in the perfect supercell, with a search for lower electronic states, in our DFT code (287 atoms): 749 s on 16 vCPUs (AMD EPYC).", "PBEsol single point of the host alone in the perfect supercell, on a finer mesh, in our DFT code (288 atoms): 26 s on one H200.", "PBEsol single point of the defect in the perfect supercell, on a finer mesh, in our DFT code (287 atoms): 29 s on one H200.", "r²SCAN single point of the defect in the perfect supercell, with a search for lower electronic states, in our DFT code (287 atoms): 1,130 s on 16 vCPUs (AMD EPYC).", "r²SCAN single point of the host alone in the perfect supercell, with a search for lower electronic states, in our DFT code (288 atoms): 1,146 s on 16 vCPUs (AMD EPYC).", "RPBE single point of the defect in the perfect supercell, with a search for lower electronic states, in our DFT code (287 atoms): 695 s on 16 vCPUs (AMD EPYC).", "RPBE single point of the host alone in the perfect supercell, with a search for lower electronic states, in our DFT code (288 atoms): 707 s on 16 vCPUs (AMD EPYC)."]}